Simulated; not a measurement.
{"series": "Substitutional Os at the basal ⟨a⟩ edge dislocation in hcp elements", "what_changes": "the host", "about": "These values are gathered from the members' own records, and the series may have further members that aren't given here. A pair of members is compared in the methods that have both. The methods disagree on it if two put it in opposite orders, each by more than any stated margin, and it's otherwise too close to tell if one is within that margin. Signs are counted likewise. A percentage is null where the mean size is within the margin. Agreement between methods doesn't show that they're right.", "quantities": [{"quantity": "the binding energy at the best place found, in eV (positive for attraction)", "methods_and_checks": ["Plane-wave PAW DFT, on periodic arrays of dislocations 1 to 4 nm apart. PBEsol relaxed the structures, or RPBE those of Fe, Co and Ni, and the other methods are single points. This kind of calculation narrowly missed its check against measurements. r²SCAN gave 9 of 13 bindings within a factor of 1.5 (median error 18%), while H in Al, N in Fe, O in Ta and Ag in Al were 36 to 70% too weak. Differences between like cases had 13 of 16 signs right, but a median error of 53%, where 50% was allowed. That covers only the hosts Al, Fe, Ni, Cu, Ag, Ta and W."], "members": [{"member": "Co", "note": "Its record lists doubts.", "RPBE": 0.14}, {"member": "Ru", "PBEsol": 0.04, "r²SCAN": 0.05, "RPBE": 0.03}]}]}